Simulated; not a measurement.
{"material": "R-3 BaSnF₆(01-12) on Pnma K₂SO₄(010)", "family": "junctions of semiconductors and insulators", "design": {"substrate": "K2SO4", "film": "BaSnF6", "fit": 1}, "method": "One abrupt interface between two stoichiometric slabs in vacuum, at 0 K, with the film strained to the substrate. Indices are on the axes of each space group's standard setting. Each crystal was relaxed beforehand in r²SCAN+rVV10 in VASP. The learned potential PET-MAD ranked its faces and endings, and with D3 chose the arrangement, and but for magnetic metals and some other magnets set the film's thinning and inner displacements and each slab's far face, which DFT holds as they are. r²SCAN+rVV10 in our DFT code (PAW, 480 eV, dipole correction) relaxed up to 6 Å on each side of the interface, and the same atoms of each slab alone, for up to three pairs of endings. The values are those of the pair with the highest work of separation less the cost of its two cuts, which is the potential's less what the bare slabs gain in DFT. Band edges are those of the unstrained bulk crystals in HSE06, plus any spin–orbit shift from r²SCAN in VASP, lined up by the atoms' potentials in each slab's middle, and followed to the interface along any field there.", "check_against_measurements": {"summary": "The valence offsets were compared with published measurements on 103 pairs, whatever face was measured, and the conduction offsets on 40, many of them derived from measured gaps. They were 0.91 and 0.93 eV off (root mean square). Half of the valence offsets were within 0.38 eV, but 19 missed by over 1 eV, and the worst by 3.9 eV. Sorted afterwards, those with a face that is said to be made neutral by a partly filled plane, or with a warning of a field, did no better than predicting no change, and those with a gap of over 6 eV were about 1.2 eV off. The work and the dipole are unchecked. About a fifth of the library was added after this comparison: most of its magnets, ordered alloys and semimetals, every crystal of over 24 atoms, and those with Pr, Nd or a noble gas.", "properties": {"valence offset": {"bar": "missed, with a mean error in a change of 0.92 eV, against a bar of 0.35 and 1.76 for predicting no change", "least_change_taken_as_resolved": "0.95 eV"}, "conduction offset": {"bar": "missed, with a mean error in a change of 0.70 eV, against a bar of 0.35 and 1.42 for predicting no change", "least_change_taken_as_resolved": "0.95 eV"}}}, "warnings": ["Only those faces of K₂SO₄ that have small cells were tried, so it may have one of lower energy.", "Nothing tests how far the two crystals would react in time, or whether this interface could be grown. Other faces, endings or oxygen contents can give very different values."], "caution": "Some of these results are doubtful; see the notes after them.", "substrate": {"formula": "K2SO4", "space_group": "Pnma", "lattice_lengths_A": [7.375, 5.676, 9.922], "face": "(010)", "cells_in_the_ending": 1, "outer_planes_before_relaxing": "O₂, K₄S₂O₄ at 1.2 Å, O₂ at 2.4 Å, O₂ at 2.8 Å", "on_the_relaxed_bare_face": "each element's outermost atom lies at a depth of 0.0 Å for O, 1.0 Å for K and 1.2 Å for S", "hse06_gap_eV": 7.58, "r2scan_rvv10_gap_without_spin_orbit_coupling_eV": 6.41, "spin_orbit_coupling_included": false, "bare_ionisation_energy_eV": 7.56, "bare_electron_affinity_eV": -0.02}, "film": {"formula": "BaSnF6", "space_group": "R-3", "lattice_lengths_A": [7.32, 7.32, 7.318], "face": "(01-12)", "cells_in_the_ending": 1, "outer_planes_before_relaxing": "F, F at 0.9 Å, F at 1.3 Å, BaSn at 1.8 Å", "on_the_relaxed_bare_face": "each element's outermost atom lies at a depth of 0.0 Å for F, 1.7 Å for Sn and 2.0 Å for Ba", "note": "The lattice lengths are the unstrained crystal's, and the bare levels the strained film's.", "hse06_gap_eV": 7.75, "r2scan_rvv10_gap_without_spin_orbit_coupling_eV": 6.27, "spin_orbit_coupling_included": true, "bare_ionisation_energy_eV": 11.06, "bare_electron_affinity_eV": 3.31}, "fit": "2 cells of BaSnF₆(01-12) on 1 of K₂SO₄(010), with [2-1-10] along [100], in 73.2 Å² and 194 atoms; the film is strained by +1.7% and +0.8% in the plane and −0.8% along its normal", "values": {"valence_offset_eV": -2.58, "conduction_offset_eV": -2.41, "work_of_separation_J_per_m2": 0.49, "shortest_distance_across_A": 2.17, "interface_dipole_eV": 0.91, "alignment": "staggered (type II), with the lower conduction edge in BaSnF₆ and the higher valence edge in K₂SO₄"}, "standard_errors": {}, "definitions": {"valence_offset_eV": "The film's valence edge less the substrate's.", "conduction_offset_eV": "The film's conduction edge less the substrate's.", "work_of_separation_J_per_m2": "The energy to part the interface into two relaxed slabs, with the film still strained.", "shortest_distance_across_A": "The shortest distance between an atom of the substrate and one of the film.", "interface_dipole_eV": "How far joining raises the film's levels against the substrate's, from where a common vacuum level puts them."}, "search": ["the learned potential PET-MAD, with D3's dispersion, relaxed 32 placings, and has a work of separation of 0.54 J/m² for this one", "K₂SO₄ ends, before relaxing and in one cell of its face, in O₂, K₄S₂O₄ at 1.2 Å, O₂ at 2.4 Å, O₂ at 2.8 Å", "BaSnF₆ ends, before relaxing and in one cell of its face, in F, F at 0.9 Å, F at 1.3 Å, BaSn at 1.8 Å"], "other_endings": [], "bonding": "shortest distance across 2.17 Å (Sn–O, the film's atom first); contacts within 1.17 times their covalent radii and 0.7 Å of both atoms' shortest: Sn–O 1.4 per nm² at 2.17 Å, F–K 8.2 per nm² at 2.55–2.94 Å, Ba–O 1.4 per nm² at 2.62 Å", "structure": {"cell_A": [[7.375, 0.0, 0.0], [0.0, 9.922, 0.0], [0.0, 0.0, 53.76]], "symbols": "O O K K K K S S O O O O O O O O K K K K S S O O O O O O O O K K K K S S O O O O O O O O K K K K S S O O O O O O O O K K K K S S O O O O O O O O K K K K S S O O O O O O O O K K K K S S O O O O O O F F F Ba Sn F F F F F F Ba Sn F F F F F F Ba Sn F F F F F F Ba Sn F F F F F F Ba Sn F F F F F F Ba Sn F F F F F F Ba Sn F F F F F F Ba Sn F F F F F F Ba Sn F F F F F F Ba Sn F F F F F F Ba Sn F F F F F F Ba Sn F F F", "substrate_atoms": 98, "positions_from_the_learned_potential_A": [[6.07, 3.62, 7.17], [2.38, 1.35, 7.17], [3.6, 6.93, 8.5], [7.28, 7.96, 8.5], [1.3, 3.71, 8.18], [4.98, 1.24, 8.17], [1.79, 0.66, 8.33], [5.48, 4.3, 8.32], [2.24, 9.16, 8.38], [5.93, 5.72, 8.38], [0.31, 0.71, 8.3], [4.0, 4.25, 8.29], [2.26, 1.34, 9.58], [5.95, 3.62, 9.57], [5.1, 8.53, 9.92], [1.42, 6.36, 9.92], [3.81, 2.97, 11.16], [0.12, 2.0, 11.16], [6.14, 5.85, 11.21], [2.45, 9.03, 11.21], [5.65, 9.16, 11.15], [1.96, 5.72, 11.15], [5.21, 0.65, 11.2], [1.52, 4.31, 11.19], [7.12, 9.06, 11.15], [3.44, 5.82, 11.15], [1.42, 6.43, 12.35], [5.1, 8.45, 12.34], [5.93, 3.48, 12.83], [2.24, 1.48, 12.83], [3.6, 6.96, 14.03], [7.29, 7.92, 14.03], [1.25, 4.07, 14.03], [4.94, 0.9, 14.03], [1.72, 0.79, 14.03], [5.41, 4.17, 14.03], [2.21, 9.32, 14.03], [5.9, 5.57, 14.03], [0.25, 0.83, 14.03], [3.93, 4.13, 14.03], [2.24, 1.48, 15.24], [5.93, 3.48, 15.24], [5.14, 8.44, 15.66], [1.45, 6.44, 15.66], [3.78, 2.96, 16.87], [0.09, 2.0, 16.87], [6.12, 5.86, 16.87], [2.44, 9.03, 16.87], [5.66, 9.13, 16.87], [1.97, 5.76, 16.87], [5.17, 0.61, 16.87], [1.48, 4.35, 16.87], [7.13, 9.09, 16.87], [3.44, 5.79, 16.87], [1.45, 6.44, 18.08], [5.14, 8.44, 18.08], [5.93, 3.48, 18.5], [2.24, 1.48, 18.5], [3.6, 6.96, 19.71], [7.29, 7.92, 19.71], [1.25, 4.07, 19.71], [4.94, 0.9, 19.71], [1.72, 0.79, 19.71], [5.41, 4.17, 19.71], [2.21, 9.32, 19.71], [5.9, 5.57, 19.71], [0.25, 0.83, 19.71], [3.93, 4.13, 19.71], [2.24, 1.48, 20.92], [5.93, 3.48, 20.92], [5.12, 8.48, 21.32], [1.38, 6.44, 21.42], [3.81, 2.97, 22.58], [0.12, 1.99, 22.58], [6.16, 5.9, 22.52], [2.46, 8.98, 22.54], [5.65, 9.15, 22.54], [2.01, 5.75, 22.59], [5.2, 0.64, 22.53], [1.52, 4.34, 22.61], [7.13, 9.05, 22.54], [3.47, 5.8, 22.44], [1.59, 6.43, 23.84], [5.1, 8.47, 23.74], [6.01, 3.55, 24.2], [2.3, 1.38, 24.13], [3.71, 7.11, 25.53], [7.24, 7.97, 25.33], [1.3, 3.78, 25.58], [4.96, 1.15, 25.67], [1.73, 0.69, 25.32], [5.38, 4.33, 25.3], [2.19, 9.21, 25.34], [5.95, 5.7, 25.3], [0.26, 0.77, 25.29], [3.93, 4.35, 25.13], [2.25, 1.39, 26.53], [5.79, 3.64, 26.57], [2.25, 4.4, 46.59], [0.27, 1.27, 45.55], [3.34, 1.66, 45.3], [5.61, 2.86, 44.63], [1.91, 5.3, 44.93], [0.73, 3.8, 44.26], [3.35, 4.23, 43.98], [5.91, 5.25, 43.42], [1.58, 1.07, 43.1], [4.11, 1.96, 42.43], [6.7, 2.5, 42.11], [1.91, 3.46, 41.69], [5.58, 5.91, 41.58], [4.5, 4.34, 41.1], [7.08, 4.95, 40.74], [2.31, 5.86, 40.26], [5.17, 1.65, 39.79], [0.39, 2.56, 39.32], [2.97, 3.15, 38.97], [5.58, 4.06, 38.45], [1.89, 1.58, 38.45], [0.82, 4.97, 37.94], [3.39, 5.57, 37.59], [6.0, 1.52, 37.12], [1.48, 2.27, 36.64], [4.08, 3.18, 36.17], [6.66, 3.77, 35.83], [1.9, 4.68, 35.31], [5.58, 2.2, 35.31], [4.5, 5.59, 34.79], [7.08, 1.23, 34.44], [2.31, 2.14, 33.97], [5.17, 2.89, 33.5], [0.39, 3.77, 33.0], [2.96, 4.4, 32.66], [5.62, 5.24, 32.17], [1.9, 2.81, 32.18], [0.77, 1.27, 31.66], [3.36, 1.82, 31.29], [5.93, 2.79, 30.57], [1.52, 3.49, 30.36], [4.25, 4.55, 30.1], [6.6, 5.05, 29.01], [1.82, 0.98, 29.09], [5.39, 3.49, 28.72], [4.45, 1.78, 28.44], [7.17, 2.55, 28.29], [3.55, 4.14, 27.85], [2.25, 9.36, 46.59], [0.27, 6.23, 45.55], [3.34, 6.62, 45.3], [5.61, 7.82, 44.63], [1.91, 0.34, 44.93], [0.73, 8.76, 44.26], [3.35, 9.19, 43.98], [5.91, 0.29, 43.42], [1.58, 6.03, 43.1], [4.11, 6.92, 42.43], [6.7, 7.46, 42.11], [1.91, 8.42, 41.69], [5.58, 0.95, 41.58], [4.5, 9.3, 41.1], [7.08, 9.91, 40.74], [2.31, 0.9, 40.26], [5.17, 6.61, 39.79], [0.39, 7.52, 39.32], [2.97, 8.11, 38.97], [5.58, 9.02, 38.45], [1.89, 6.54, 38.45], [0.82, 0.01, 37.94], [3.39, 0.61, 37.59], [6.0, 6.48, 37.12], [1.48, 7.23, 36.64], [4.08, 8.14, 36.17], [6.66, 8.73, 35.83], [1.9, 9.64, 35.31], [5.58, 7.16, 35.31], [4.5, 0.63, 34.79], [7.08, 6.19, 34.44], [2.31, 7.1, 33.97], [5.17, 7.85, 33.5], [0.38, 8.75, 32.95], [2.99, 9.38, 32.63], [5.57, 0.38, 32.03], [1.91, 7.79, 32.17], [0.83, 6.2, 31.65], [3.42, 6.83, 31.34], [6.01, 7.53, 30.6], [1.56, 8.42, 30.32], [4.14, 9.26, 29.64], [6.72, 9.83, 29.38], [2.02, 5.77, 29.25], [5.65, 8.25, 28.81], [4.3, 6.9, 28.26], [7.33, 7.5, 28.03], [5.32, 8.93, 26.98]], "relaxed_positions_A": [[6.07, 3.62, 7.17], [2.38, 1.35, 7.17], [3.6, 6.93, 8.5], [7.28, 7.96, 8.5], [1.3, 3.71, 8.18], [4.98, 1.24, 8.17], [1.79, 0.66, 8.33], [5.48, 4.3, 8.32], [2.24, 9.16, 8.38], [5.93, 5.72, 8.38], [0.31, 0.71, 8.3], [4.0, 4.25, 8.29], [2.26, 1.34, 9.58], [5.95, 3.62, 9.57], [5.1, 8.53, 9.92], [1.42, 6.36, 9.92], [3.81, 2.97, 11.16], [0.12, 2.0, 11.16], [6.14, 5.85, 11.21], [2.45, 9.03, 11.21], [5.65, 9.16, 11.15], [1.96, 5.72, 11.15], [5.21, 0.65, 11.2], [1.52, 4.31, 11.19], [7.12, 9.06, 11.15], [3.44, 5.82, 11.15], [1.42, 6.43, 12.35], [5.1, 8.45, 12.34], [5.93, 3.48, 12.83], [2.24, 1.48, 12.83], [3.6, 6.96, 14.03], [7.29, 7.92, 14.03], [1.25, 4.07, 14.03], [4.94, 0.9, 14.03], [1.72, 0.79, 14.03], [5.41, 4.17, 14.03], [2.21, 9.32, 14.03], [5.9, 5.57, 14.03], [0.25, 0.83, 14.03], [3.93, 4.13, 14.03], [2.24, 1.48, 15.24], [5.93, 3.48, 15.24], [5.14, 8.44, 15.66], [1.45, 6.44, 15.66], [3.78, 2.96, 16.87], [0.09, 2.0, 16.87], [6.12, 5.86, 16.87], [2.44, 9.03, 16.87], [5.66, 9.13, 16.87], [1.97, 5.76, 16.87], [5.17, 0.61, 16.87], [1.48, 4.35, 16.87], [7.13, 9.09, 16.87], [3.44, 5.79, 16.87], [1.45, 6.44, 18.08], [5.14, 8.44, 18.08], [5.93, 3.48, 18.5], [2.24, 1.48, 18.5], [3.6, 6.96, 19.71], [7.29, 7.92, 19.71], [1.25, 4.07, 19.71], [4.94, 0.9, 19.71], [1.72, 0.79, 19.71], [5.41, 4.17, 19.71], [2.21, 9.32, 19.71], [5.9, 5.57, 19.71], [0.25, 0.83, 19.71], [3.93, 4.13, 19.71], [2.24, 1.48, 20.92], [5.93, 3.48, 20.92], [5.12, 8.48, 21.34], [1.38, 6.44, 21.45], [3.81, 2.96, 22.55], [0.11, 2.0, 22.55], [6.15, 5.89, 22.51], [2.46, 8.99, 22.53], [5.65, 9.16, 22.55], [2.0, 5.75, 22.62], [5.2, 0.65, 22.54], [1.52, 4.34, 22.63], [7.12, 9.06, 22.57], [3.47, 5.81, 22.49], [1.56, 6.41, 23.88], [5.09, 8.49, 23.76], [5.99, 3.54, 24.22], [2.29, 1.37, 24.11], [3.71, 7.12, 25.49], [7.23, 7.98, 25.31], [1.27, 3.82, 25.48], [4.97, 1.13, 25.63], [1.73, 0.72, 25.32], [5.38, 4.33, 25.32], [2.18, 9.23, 25.37], [5.95, 5.69, 25.33], [0.26, 0.79, 25.29], [3.92, 4.36, 25.16], [2.26, 1.44, 26.51], [5.8, 3.64, 26.59], [2.25, 4.39, 46.55], [0.28, 1.27, 45.51], [3.35, 1.65, 45.25], [5.62, 2.85, 44.58], [1.92, 5.29, 44.89], [0.74, 3.79, 44.22], [3.36, 4.22, 43.94], [5.92, 5.24, 43.37], [1.59, 1.07, 43.06], [4.12, 1.95, 42.38], [6.71, 2.49, 42.06], [1.92, 3.45, 41.64], [5.59, 5.91, 41.53], [4.51, 4.33, 41.06], [7.09, 4.94, 40.69], [2.32, 5.85, 40.22], [5.17, 1.64, 39.74], [0.4, 2.55, 39.27], [2.98, 3.14, 38.93], [5.59, 4.05, 38.41], [1.9, 1.57, 38.41], [0.82, 4.97, 37.89], [3.4, 5.56, 37.55], [6.01, 1.51, 37.07], [1.49, 2.26, 36.6], [4.09, 3.17, 36.13], [6.67, 3.76, 35.78], [1.9, 4.68, 35.26], [5.59, 2.19, 35.26], [4.51, 5.59, 34.74], [7.09, 1.22, 34.4], [2.32, 2.13, 33.93], [5.17, 2.88, 33.45], [0.4, 3.77, 32.98], [2.97, 4.39, 32.64], [5.62, 5.23, 32.1], [1.9, 2.8, 32.15], [0.77, 1.27, 31.63], [3.36, 1.81, 31.26], [5.91, 2.79, 30.58], [1.51, 3.48, 30.33], [4.22, 4.52, 30.09], [6.57, 5.03, 29.04], [1.83, 0.97, 29.05], [5.37, 3.47, 28.71], [4.45, 1.75, 28.46], [7.14, 2.51, 28.33], [3.54, 4.1, 27.86], [2.25, 9.36, 46.55], [0.28, 6.23, 45.51], [3.35, 6.61, 45.25], [5.62, 7.81, 44.58], [1.92, 0.33, 44.89], [0.74, 8.75, 44.22], [3.36, 9.18, 43.94], [5.92, 0.28, 43.37], [1.59, 6.03, 43.06], [4.12, 6.91, 42.38], [6.71, 7.45, 42.06], [1.92, 8.41, 41.64], [5.59, 0.95, 41.53], [4.51, 9.29, 41.06], [7.09, 9.9, 40.69], [2.32, 0.89, 40.22], [5.17, 6.6, 39.74], [0.4, 7.51, 39.27], [2.98, 8.1, 38.93], [5.59, 9.02, 38.41], [1.9, 6.53, 38.41], [0.82, 0.0, 37.89], [3.4, 0.6, 37.55], [6.01, 6.47, 37.07], [1.49, 7.22, 36.6], [4.09, 8.13, 36.13], [6.67, 8.72, 35.78], [1.9, 9.64, 35.26], [5.59, 7.16, 35.26], [4.51, 0.63, 34.74], [7.09, 6.18, 34.4], [2.32, 7.09, 33.93], [5.17, 7.84, 33.45], [0.39, 8.74, 32.92], [2.99, 9.37, 32.6], [5.58, 0.37, 31.96], [1.92, 7.78, 32.13], [0.84, 6.19, 31.63], [3.42, 6.81, 31.31], [6.01, 7.51, 30.59], [1.57, 8.42, 30.29], [4.15, 9.24, 29.63], [6.73, 9.8, 29.37], [2.01, 5.75, 29.2], [5.66, 8.23, 28.8], [4.31, 6.87, 28.27], [7.33, 7.46, 28.03], [5.33, 8.93, 26.98]], "largest_force_eV_per_A": 0.032}, "notes_on_the_results": {"warnings": ["The joined cell has rearranged, moving an atom of F in BaSnF₆ by 1.8 Å, and another search could end elsewhere."]}, "run_times": ["structure search with the learned potential PET-MAD and D3 (194 atoms): 871 s on 16 vCPUs (AMD EPYC).", "r²SCAN+rVV10 potentials and edges of a bulk crystal in our DFT code, 2 runs (8 to 28 atoms): 6 to 11 s each on 16 vCPUs (AMD EPYC).", "HSE06 band edges of a bulk crystal in our DFT code (28 atoms): 6 s on 60 vCPUs (AMD EPYC).", "HSE06 band edges of a bulk crystal in our DFT code (8 atoms): 8 s on 16 vCPUs (AMD EPYC).", "r²SCAN+rVV10 relaxation of a slab in our DFT code, 3 runs (96 to 194 atoms): 67 to 397 s each on 16 vCPUs (AMD EPYC, Intel Xeon).", "r²SCAN+rVV10 single point of a slab in our DFT code, 3 runs (96 to 194 atoms): 58 to 237 s each on 16 vCPUs (Intel Xeon)."]}